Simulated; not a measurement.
{"formula": "K3Ru2O6", "space_group": "R3", "property": "effective masses", "method": {"name": "r²SCAN without spin–orbit coupling or phonons, as the bare bands' conductivity masses, averaged over each edge's carriers at 300 K", "program": "The DFT code and BoltzTraP2 26.3.1"}, "notes": ["A carrier's mass is the harmonic mean over directions.", "The distance to the next band is the least at one k-point, among the states within 0.1 eV of the edge.", "The masses are averaged over magnetic domains.", "The moments are held in their order, which a real crystal may have lost at 300 K. Another order, even of nearly the same energy, can halve or double a heavy mass.", "Values are capped at 50 mₑ. A heavier mass is only rough, and the interpolation's noise can make it far too light.", "The remaining notes are on the crystal's structure and ground state.", "r²SCAN can choose the wrong magnetic order, or give one to a crystal that really has none."], "caution": "Some of these results are doubtful; see the notes after them.", "structure": {"cell": {"a": 10.832, "c": 10.332}, "sites": [["K", "9b", 0.0246, 0.3963, 0.0034], ["K", "9b", 0.0652, 0.7048, 0.6667], ["Ru", "3a", 0, 0, 0.1696], ["Ru", "3a", 0, 0, 0.4084], ["Ru", "3a", 0, 0, 0.669], ["Ru", "3a", 0, 0, 0.9067], ["O", "9b", 0.0211, 0.1437, 0.0385], ["O", "9b", 0.0303, 0.1459, 0.5388], ["O", "9b", 0.1539, 0.1304, 0.2834], ["O", "9b", 0.158, 0.1215, 0.7925]], "relaxed_in": "r²SCAN", "starting_structure": "a guess, made by putting other elements into another crystal's structure, and relaxing or resizing it with learned potentials"}, "values": {"electron_mass_mₑ": "over 50", "electron_masses_by_direction_mₑ": {"in the ab plane": "over 50", "along c": 24}, "electron_density_of_states_mass_mₑ": 18, "effective_density_of_conduction_states_at_300_K_per_cm3": 1.9e+21, "distance_to_the_next_conduction_band_of_its_spin_eV": 0.0, "hole_mass_mₑ": 19, "hole_masses_by_direction_mₑ": {"in the ab plane": "over 50", "along c": 7.0}, "hole_density_of_states_mass_mₑ": 13, "effective_density_of_valence_states_at_300_K_per_cm3": 1.1e+21, "distance_to_the_next_valence_band_of_its_spin_eV": 0.0}, "ground_state": {"method": "r²SCAN", "program": "dft", "energy_above_hull_meV_per_atom": 0, "magnetic_order": "antiferromagnetic"}, "notes_on_the_results": {"notes": ["Electrons: 130 mₑ in the ab plane and 23.8 along c, with a harmonic mean of 52. Their density-of-states mass, with all bands and valleys, is 18.0 mₑ. At the edge's own wavevector, the next band of its spin lies 0.04 eV higher. Among the states within 0.1 eV of the edge, that vertical distance falls to zero.", "Holes: 110 mₑ in the ab plane and 6.97 along c, with a harmonic mean of 18.6. Their density-of-states mass, with all bands and valleys, is 12.7 mₑ. At the edge's own wavevector, the next band of its spin lies 0.05 eV lower. Among the states within 0.1 eV of the edge, that vertical distance falls to zero.", "The gap of these bands, 0.65 eV, is well under HSE06's, 1.72, so their edges may be other states than the real ones, or have other shapes.", "The magnetic cell is twice as large as the crystal's primitive cell. That folds the bands, so the next band can be the same one, brought from another wavevector.", "The interpolation failed our checks on a uniform k-mesh of 100 points, so these masses are from one of 224, with any finer points near the band edges.", "The remaining notes are on the crystal's structure and ground state.", "Without a U, the gap in r²SCAN of a compound with moments on an open d shell can be several times too narrow.", "The ground state leaves out spin–orbit coupling, which is strong on Ru, and can change or remove the moments, and with them the order and any gap."], "on_the_method": {"known_error": "We have no test on magnets or on bands as narrow as its electrons' and holes', whose masses depend strongly on the functional, and whose real carriers often hop as small polarons."}}, "run_times": {"this_property": ["r²SCAN single point with band energies, 12 runs (44 atoms, 64 k-points, spin-polarised): from 2.3 min (bands at 1 k-point) to 28 min (bands at 320 k-points) on 16 vCPUs (Intel Xeon), summing to 2.8 h.", "BoltzTraP2, band interpolation and Boltzmann transport, 2 runs (44 atoms, 26 bands): 6 s (91 irreducible k-points) and 19 s (859 irreducible k-points) on 4 vCPUs (AMD EPYC).", "Together these used 44 vCPU-hours."]}}